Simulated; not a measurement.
{"series": "The ideal strength of MAX-phase crystals in shear on (1 0 -1 0) along [-1 2 -1 0]", "what_changes": "the crystal", "about": "These values are gathered from the members' own records, and the series may have further members that aren't given here. A pair of members is compared in the methods that have both. The methods disagree on it if two put it in opposite orders, each by more than any stated margin, and it's otherwise too close to tell if one is within that margin. Signs are counted likewise. A percentage is null where the mean size is within the margin. Agreement between methods doesn't show that they're right.", "quantities": [{"quantity": "the peak stress, in GPa", "methods_and_checks": ["The ideal strength is the first peak of the true stress against the engineering strain, along a path that keeps the cell's periodicity and the symmetry that the load leaves. It is an upper bound for a crystal with no defects, and real ones usually fail far below it. Each functional followed its own path in VASP 6.6.1 (a patched build). On the cases calculated so far, the main method missed its check against published measurements, most of them taken from abstracts or at second hand: a crystal's lowest limit in shear differed from the stress at an indenter's first pop-in by 38% (1.9 GPa) at the median of 22 crystals, and was the higher in 12, and the order was right in 83% of the pairs whose measurements differ by over 30%."], "members": [{"member": "MAX-phase Ti2AlC", "r2SCAN": 19.8, "PBEsol": 18.6, "RPBE": 17.7}, {"member": "MAX-phase Ti2AlN", "r2SCAN": 22.2, "PBEsol": 22.0, "RPBE": 19.9}, {"member": "MAX-phase V2AlC", "r2SCAN": 24.6, "PBEsol": 24.9, "RPBE": 22.6}], "agreement": {"margin": 0.2, "all methods": {"on_each_member's_sign": {"agree": 3, "disagree": 0}, "on_each_pair's_order": {"agree": 3, "disagree": 0}}, "PBEsol against r2SCAN": {"on_each_member's_sign": {"agree": 3, "disagree": 0}, "on_each_pair's_order": {"agree": 3, "disagree": 0}, "mean_difference": -0.367, "mean_absolute_difference_as_percent_of_the_mean_size": 2.6, "mean_absolute_difference_in_changes_between_members_as_percent_of_their_mean_size": 31.2}, "RPBE against r2SCAN": {"on_each_member's_sign": {"agree": 3, "disagree": 0}, "on_each_pair's_order": {"agree": 3, "disagree": 0}, "mean_difference": -2.13, "mean_absolute_difference_as_percent_of_the_mean_size": 9.6, "mean_absolute_difference_in_changes_between_members_as_percent_of_their_mean_size": 6.3}}}, {"quantity": "the strain at the peak, in per cent", "methods_and_checks": ["The ideal strength is the first peak of the true stress against the engineering strain, along a path that keeps the cell's periodicity and the symmetry that the load leaves. It is an upper bound for a crystal with no defects, and real ones usually fail far below it. Each functional followed its own path in VASP 6.6.1 (a patched build). On the cases calculated so far, the main method missed its check against published measurements, most of them taken from abstracts or at second hand: a crystal's lowest limit in shear differed from the stress at an indenter's first pop-in by 38% (1.9 GPa) at the median of 22 crystals, and was the higher in 12, and the order was right in 83% of the pairs whose measurements differ by over 30%."], "members": [{"member": "MAX-phase Ti2AlC", "r2SCAN": 21.0, "PBEsol": 20.0, "RPBE": 21.0}, {"member": "MAX-phase Ti2AlN", "r2SCAN": 24.5, "PBEsol": 24.5, "RPBE": 24.5}, {"member": "MAX-phase V2AlC", "r2SCAN": 24.5, "PBEsol": 24.5, "RPBE": 24.5}], "agreement": {"margin": 2.0, "all methods": {"on_each_member's_sign": {"agree": 3, "disagree": 0}, "on_each_pair's_order": {"agree": 2, "disagree": 0, "too_close_to_tell": 1}}, "PBEsol against r2SCAN": {"on_each_member's_sign": {"agree": 3, "disagree": 0}, "on_each_pair's_order": {"agree": 2, "disagree": 0, "too_close_to_tell": 1}, "mean_difference": -0.333, "mean_absolute_difference_as_percent_of_the_mean_size": 1.4, "mean_absolute_difference_in_changes_between_members_as_percent_of_their_mean_size": 28.6}, "RPBE against r2SCAN": {"on_each_member's_sign": {"agree": 3, "disagree": 0}, "on_each_pair's_order": {"agree": 2, "disagree": 0, "too_close_to_tell": 1}, "mean_difference": 0.0, "mean_absolute_difference_as_percent_of_the_mean_size": 0.0, "mean_absolute_difference_in_changes_between_members_as_percent_of_their_mean_size": 0.0}}}]}